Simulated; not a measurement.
{"series": "Paramagnetic pairs with Y on a site of Zr in zircon, ZrSiO₄, at the charge -1", "what_changes": "its partner (a small v is a vacancy)", "about": "These values are gathered from the members' own records, and the series may have further members that aren't given here. A pair of members is compared in the methods that have both. The methods disagree on it if two put it in opposite orders, each by more than any stated margin, and it's otherwise too close to tell if one is within that margin. Signs are counted likewise. A percentage is null where the mean size is within the margin. Agreement between methods doesn't show that they're right.", "quantities": [{"quantity": "the principal hyperfine coupling of ¹⁷O, for the shell and along the axis where it's largest in HSE06, in MHz", "methods_and_checks": ["These are calculated by DFT in VASP, in HSE06, a dielectric-dependent PBE0, r²SCAN and PBEsol, all at HSE06's static structure, with no spin–orbit coupling. Even in the hybrids, a small isotropic part can be off by tens of per cent or more for that reason, as each record's tests on radicals show. Each cell has one k-point. For the same spin density a coupling goes as 1/S. Against measured couplings, HSE06's median error in size was 7% for nuclei other than transition-metal guests' own, which passed our check, and 39% for those, which missed it: d³ and d⁵ ions were too small, and the d⁷ and d⁸ ions of Co, Ni and Cu too large."], "members": [{"member": "Al_Si, S = 1/2", "note": "a small coupling of Zr is rough", "HSE06": -299.0, "DD-PBE0": -301.0, "r²SCAN": -309.0, "PBEsol": -179.0}, {"member": "F_O, S = 1/2", "note": "a small coupling of Zr is rough; the PAW file's error in its metal's a is large; never the lowest charge", "HSE06": 9.14, "DD-PBE0": 8.92, "r²SCAN": 4.37, "PBEsol": 7.58}, {"member": "H_i, S = 1/2", "note": "a small coupling of Zr is rough; the PAW file's error in its metal's a is large; never the lowest charge", "HSE06": 8.39, "DD-PBE0": 8.18, "r²SCAN": 3.44, "PBEsol": 6.96}, {"member": "La_Zr, S = 1/2", "note": "a small coupling of Zr is rough", "HSE06": -180.0, "DD-PBE0": -182.0, "r²SCAN": -163.0, "PBEsol": -111.0}, {"member": "P_Si, S = 1/2", "note": "a small coupling of Zr is rough; the PAW file's error in its metal's a is large; never the lowest charge", "HSE06": 8.54, "DD-PBE0": 8.34, "r²SCAN": 3.62, "PBEsol": 6.13}, {"member": "Y_Zr, S = 1/2", "note": "a small coupling of Zr is rough", "HSE06": -279.0, "DD-PBE0": -283.0, "r²SCAN": -237.0, "PBEsol": -135.0}], "agreement": {"margin": 1.0, "all methods": {"on_each_member's_sign": {"agree": 6, "disagree": 0}, "on_each_pair's_order": {"agree": 12, "disagree": 0, "too_close_to_tell": 3}}, "DD-PBE0 against HSE06": {"on_each_member's_sign": {"agree": 6, "disagree": 0}, "on_each_pair's_order": {"agree": 12, "disagree": 0, "too_close_to_tell": 3}, "mean_difference": -1.44, "mean_absolute_difference_as_percent_of_the_mean_size": 1.1, "mean_absolute_difference_in_changes_between_members_as_percent_of_their_mean_size": 1.0}, "r²SCAN against HSE06": {"on_each_member's_sign": {"agree": 6, "disagree": 0}, "on_each_pair's_order": {"agree": 12, "disagree": 0, "too_close_to_tell": 3}, "mean_difference": 5.73, "mean_absolute_difference_as_percent_of_the_mean_size": 10.7, "mean_absolute_difference_in_changes_between_members_as_percent_of_their_mean_size": 12.6}, "PBEsol against HSE06": {"on_each_member's_sign": {"agree": 6, "disagree": 0}, "on_each_pair's_order": {"agree": 12, "disagree": 0, "too_close_to_tell": 3}, "mean_difference": 54.6, "mean_absolute_difference_as_percent_of_the_mean_size": 43.2, "mean_absolute_difference_in_changes_between_members_as_percent_of_their_mean_size": 45.0}}}, {"quantity": "the principal hyperfine coupling of ²⁹Si, for the shell and along the axis where it's largest in HSE06, in MHz", "methods_and_checks": ["These are calculated by DFT in VASP, in HSE06, a dielectric-dependent PBE0, r²SCAN and PBEsol, all at HSE06's static structure, with no spin–orbit coupling. Even in the hybrids, a small isotropic part can be off by tens of per cent or more for that reason, as each record's tests on radicals show. Each cell has one k-point. For the same spin density a coupling goes as 1/S. Against measured couplings, HSE06's median error in size was 7% for nuclei other than transition-metal guests' own, which passed our check, and 39% for those, which missed it: d³ and d⁵ ions were too small, and the d⁷ and d⁸ ions of Co, Ni and Cu too large."], "members": [{"member": "Al_Si, S = 1/2", "note": "a small coupling of Zr is rough", "HSE06": 1.65, "DD-PBE0": 1.62, "r²SCAN": 2.1, "PBEsol": 2.22}, {"member": "F_O, S = 1/2", "note": "a small coupling of Zr is rough; the PAW file's error in its metal's a is large; never the lowest charge", "HSE06": -1.45, "DD-PBE0": -1.39, "r²SCAN": -2.43, "PBEsol": -2.2}, {"member": "H_i, S = 1/2", "note": "a small coupling of Zr is rough; the PAW file's error in its metal's a is large; never the lowest charge", "HSE06": -7.76, "DD-PBE0": -7.68, "r²SCAN": -7.32, "PBEsol": -6.55}, {"member": "La_Zr, S = 1/2", "note": "a small coupling of Zr is rough", "HSE06": 32.0, "DD-PBE0": 32.5, "r²SCAN": 26.3, "PBEsol": 21.1}, {"member": "P_Si, S = 1/2", "note": "a small coupling of Zr is rough; the PAW file's error in its metal's a is large; never the lowest charge", "HSE06": -1.29, "DD-PBE0": -1.22, "r²SCAN": -1.84, "PBEsol": -1.35}, {"member": "Y_Zr, S = 1/2", "note": "a small coupling of Zr is rough", "HSE06": 31.4, "DD-PBE0": 31.4, "r²SCAN": 27.7, "PBEsol": 19.7}], "agreement": {"margin": 1.0, "all methods": {"on_each_member's_sign": {"agree": 6, "disagree": 0}, "on_each_pair's_order": {"agree": 13, "disagree": 1, "too_close_to_tell": 1}}, "DD-PBE0 against HSE06": {"on_each_member's_sign": {"agree": 6, "disagree": 0}, "on_each_pair's_order": {"agree": 13, "disagree": 0, "too_close_to_tell": 2}, "mean_difference": 0.113, "mean_absolute_difference_as_percent_of_the_mean_size": 1.0, "mean_absolute_difference_in_changes_between_members_as_percent_of_their_mean_size": 1.0}, "r²SCAN against HSE06": {"on_each_member's_sign": {"agree": 6, "disagree": 0}, "on_each_pair's_order": {"agree": 13, "disagree": 0, "too_close_to_tell": 2}, "mean_difference": -1.67, "mean_absolute_difference_as_percent_of_the_mean_size": 15.6, "mean_absolute_difference_in_changes_between_members_as_percent_of_their_mean_size": 14.5}, "PBEsol against HSE06": {"on_each_member's_sign": {"agree": 6, "disagree": 0}, "on_each_pair's_order": {"agree": 13, "disagree": 0, "too_close_to_tell": 2}, "mean_difference": -3.6, "mean_absolute_difference_as_percent_of_the_mean_size": 33.3, "mean_absolute_difference_in_changes_between_members_as_percent_of_their_mean_size": 33.2}}}, {"quantity": "the principal hyperfine coupling of ⁹¹Zr, for the shell and along the axis where it's largest in HSE06, in MHz", "methods_and_checks": ["These are calculated by DFT in VASP, in HSE06, a dielectric-dependent PBE0, r²SCAN and PBEsol, all at HSE06's static structure, with no spin–orbit coupling. Even in the hybrids, a small isotropic part can be off by tens of per cent or more for that reason, as each record's tests on radicals show. Each cell has one k-point. For the same spin density a coupling goes as 1/S. Against measured couplings, HSE06's median error in size was 7% for nuclei other than transition-metal guests' own, which passed our check, and 39% for those, which missed it: d³ and d⁵ ions were too small, and the d⁷ and d⁸ ions of Co, Ni and Cu too large."], "members": [{"member": "Al_Si, S = 1/2", "note": "a small coupling of Zr is rough", "HSE06": 8.66, "DD-PBE0": 9.14, "r²SCAN": 7.94, "PBEsol": 6.19}, {"member": "F_O, S = 1/2", "note": "a small coupling of Zr is rough; the PAW file's error in its metal's a is large; never the lowest charge", "HSE06": 223.0, "DD-PBE0": 242.0, "r²SCAN": 224.0, "PBEsol": 141.0}, {"member": "H_i, S = 1/2", "note": "a small coupling of Zr is rough; the PAW file's error in its metal's a is large; never the lowest charge", "HSE06": 214.0, "DD-PBE0": 233.0, "r²SCAN": 214.0, "PBEsol": 136.0}, {"member": "La_Zr, S = 1/2", "note": "a small coupling of Zr is rough", "HSE06": -9.54, "DD-PBE0": -9.92, "r²SCAN": -8.07, "PBEsol": -7.25}, {"member": "P_Si, S = 1/2", "note": "a small coupling of Zr is rough; the PAW file's error in its metal's a is large; never the lowest charge", "HSE06": 221.0, "DD-PBE0": 240.0, "r²SCAN": 201.0, "PBEsol": 117.0}, {"member": "Y_Zr, S = 1/2", "note": "a small coupling of Zr is rough", "HSE06": 1.88, "DD-PBE0": 1.84, "r²SCAN": 1.81, "PBEsol": 1.61}], "agreement": {"margin": 1.0, "all methods": {"on_each_member's_sign": {"agree": 6, "disagree": 0}, "on_each_pair's_order": {"agree": 14, "disagree": 1}}, "DD-PBE0 against HSE06": {"on_each_member's_sign": {"agree": 6, "disagree": 0}, "on_each_pair's_order": {"agree": 15, "disagree": 0}, "mean_difference": 9.51, "mean_absolute_difference_as_percent_of_the_mean_size": 8.5, "mean_absolute_difference_in_changes_between_members_as_percent_of_their_mean_size": 8.5}, "r²SCAN against HSE06": {"on_each_member's_sign": {"agree": 6, "disagree": 0}, "on_each_pair's_order": {"agree": 14, "disagree": 1}, "mean_difference": -3.05, "mean_absolute_difference_as_percent_of_the_mean_size": 3.4, "mean_absolute_difference_in_changes_between_members_as_percent_of_their_mean_size": 5.6}, "PBEsol against HSE06": {"on_each_member's_sign": {"agree": 6, "disagree": 0}, "on_each_pair's_order": {"agree": 14, "disagree": 1}, "mean_difference": -44.1, "mean_absolute_difference_as_percent_of_the_mean_size": 39.7, "mean_absolute_difference_in_changes_between_members_as_percent_of_their_mean_size": 42.1}}}]}